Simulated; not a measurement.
{"material": "amorphous Si₈₂Al₁₁Ti₇ oxide", "family": "silicate, aluminate and oxynitride glasses", "design": {"Al": 11, "Mg": 0, "Sr": 0, "La": 0, "Y": 0, "Sc": 0, "Ta": 0, "Ti": 7, "nitrogen": 0}, "nominal_atomic_percent": {"Si": 27.84, "Al": 3.73, "Ti": 2.38, "O": 66.04}, "method": "One small cell of this glass, which a learned potential quenched from the melt. r²SCAN in the DFT code relaxed the atoms without spin, in a cell whose volume the potential had set, and HSE06 was run on the result. A gap lies between a cell's highest filled and lowest empty levels at Γ, so tail and defect states count. The formation energy is from the elements' crystals and O₂ and N₂ molecules, with no correction. The quench is many orders of magnitude faster than any real melt's, and the glass has no hydrogen or pores, so a deposited film may be denser or lighter. This composition may crystallise or unmix when it is really melted.", "check_against_measurements": "None of these values has been checked against measurements.", "atoms_in_the_cell": {"Al": 2, "O": 53, "Si": 23, "Ti": 2}, "shows_crystalline_order": false, "formation_energy_ev_per_atom": -2.922, "r2scan_gap_ev": 2.493, "hse06_gap_ev": 3.861, "relaxation": {"converged": true, "steps": 5, "energy_change_ev": -0.116, "largest_force_left_ev_per_angstrom": 0.063}, "structure_from_the_learned_potential": {"cubic_cell_side_angstrom": 10.69, "positions_angstrom": {"Al": [[5.283, 8.903, 1.097], [4.246, 3.51, 9.552]], "O": [[2.305, 2.142, 4.558], [2.097, 4.746, 4.817], [0.93, 6.642, 3.28], [6.532, 9.536, 5.097], [8.356, 5.079, 6.009], [7.748, 5.011, 3.154], [6.694, 5.079, 0.246], [5.183, 7.254, 0.585], [1.208, 10.183, 0.473], [5.862, 3.962, 8.711], [5.158, 1.913, 9.736], [0.191, 7.873, 0.7], [5.171, 5.258, 2.317], [4.01, 3.296, 6.165], [6.663, 6.528, 8.821], [2.126, 9.18, 7.459], [3.355, 0.899, 0.633], [6.191, 6.912, 4.037], [8.308, 0.352, 3.121], [1.258, 10.571, 5.412], [9.407, 7.12, 7.664], [2.0, 0.179, 2.88], [6.768, 9.225, 1.975], [10.298, 4.436, 3.809], [6.312, 0.591, 7.28], [9.655, 5.48, 1.531], [6.72, 3.077, 6.546], [6.141, 7.377, 6.498], [5.494, 10.107, 10.523], [1.444, 3.26, 6.838], [8.128, 1.994, 9.162], [3.628, 0.073, 8.791], [0.036, 6.189, 5.685], [9.002, 2.84, 2.222], [5.755, 4.171, 4.485], [8.425, 7.59, 5.302], [1.072, 0.897, 7.883], [10.131, 9.607, 6.984], [4.111, 4.816, 10.645], [8.476, 4.528, 9.03], [10.587, 1.418, 3.802], [10.003, 9.157, 9.387], [0.075, 2.969, 9.132], [9.1, 8.373, 2.827], [9.245, 10.06, 0.938], [4.248, 10.097, 6.273], [2.743, 2.862, 9.009], [3.609, 9.222, 1.636], [7.608, 8.894, 8.136], [8.358, 2.542, 4.669], [9.271, 2.898, 7.074], [4.795, 8.476, 8.288], [5.497, 1.407, 4.968]], "Si": [[2.542, 10.394, 1.433], [9.142, 4.41, 2.627], [2.46, 3.362, 5.6], [6.306, 7.876, 8.019], [5.688, 0.028, 5.854], [8.275, 9.673, 2.212], [1.361, 0.884, 4.164], [9.065, 1.725, 3.434], [6.227, 5.375, 3.505], [6.83, 7.913, 5.149], [9.22, 6.471, 6.184], [6.961, 5.051, 9.353], [9.234, 3.122, 8.692], [0.951, 10.242, 6.967], [8.26, 3.46, 5.975], [9.254, 8.709, 8.044], [0.719, 5.486, 4.397], [5.433, 2.962, 5.464], [1.386, 2.459, 8.263], [10.519, 9.378, 0.193], [4.399, 0.491, 10.145], [3.701, 9.559, 7.716], [5.221, 5.678, 0.757]], "Ti": [[6.529, 2.032, 8.359], [10.249, 7.107, 2.16]]}}, "structure_relaxed_by_dft": {"cubic_cell_side_angstrom": 10.69, "positions_angstrom": {"Al": [[5.271, 8.908, 1.11], [4.223, 3.508, 9.595]], "O": [[2.301, 2.139, 4.55], [2.088, 4.739, 4.83], [0.922, 6.644, 3.304], [6.556, 9.538, 5.093], [8.346, 5.08, 6.015], [7.764, 5.02, 3.173], [6.701, 5.091, 0.263], [5.198, 7.262, 0.58], [1.201, 10.203, 0.451], [5.869, 3.943, 8.75], [5.144, 1.906, 9.718], [0.211, 7.899, 0.734], [5.178, 5.271, 2.324], [4.0, 3.275, 6.137], [6.653, 6.519, 8.822], [2.151, 9.17, 7.438], [3.338, 0.912, 0.607], [6.206, 6.932, 4.026], [8.298, 0.362, 3.113], [1.257, 10.574, 5.41], [9.389, 7.097, 7.67], [1.978, 0.194, 2.859], [6.765, 9.227, 1.996], [10.29, 4.434, 3.829], [6.33, 0.604, 7.267], [9.649, 5.49, 1.531], [6.702, 3.071, 6.555], [6.143, 7.371, 6.494], [5.494, 10.119, 10.539], [1.438, 3.227, 6.838], [8.108, 1.998, 9.142], [3.642, 0.058, 8.775], [0.034, 6.17, 5.705], [9.002, 2.854, 2.216], [5.762, 4.186, 4.493], [8.432, 7.591, 5.305], [1.082, 0.871, 7.891], [10.146, 9.575, 6.986], [4.117, 4.824, 10.664], [8.478, 4.526, 9.034], [10.573, 1.436, 3.818], [10.011, 9.128, 9.396], [0.066, 2.944, 9.138], [9.107, 8.374, 2.797], [9.233, 10.074, 0.926], [4.275, 10.103, 6.264], [2.731, 2.853, 9.022], [3.595, 9.243, 1.619], [7.616, 8.877, 8.136], [8.341, 2.554, 4.664], [9.27, 2.909, 7.069], [4.81, 8.479, 8.294], [5.512, 1.409, 4.946]], "Si": [[2.529, 10.412, 1.416], [9.159, 4.421, 2.628], [2.444, 3.352, 5.592], [6.303, 7.867, 8.017], [5.703, 0.033, 5.833], [8.272, 9.675, 2.2], [1.354, 0.887, 4.154], [9.058, 1.741, 3.42], [6.238, 5.392, 3.503], [6.84, 7.907, 5.152], [9.222, 6.47, 6.181], [6.967, 5.049, 9.375], [9.234, 3.127, 8.68], [0.967, 10.219, 6.96], [8.248, 3.467, 5.974], [9.262, 8.687, 8.051], [0.715, 5.486, 4.404], [5.429, 2.964, 5.443], [1.385, 2.435, 8.266], [10.517, 9.391, 0.207], [4.39, 0.476, 10.144], [3.72, 9.552, 7.703], [5.227, 5.694, 0.764]], "Ti": [[6.508, 2.031, 8.37], [10.262, 7.11, 2.16]]}}, "run_times": ["a learned potential's quench at 7 K/ps in LAMMPS, 4 melts to a run, 4 runs (398 to 400 atoms): 2,998 to 4,522 s each on 4 vCPUs (AMD EPYC, Intel Xeon).", "a learned potential's quench of 6 small cells in LAMMPS (80 atoms): 179 s on 4 vCPUs (AMD EPYC).", "r²SCAN relaxation, 6 runs (80 to 82 atoms): 19 to 108 s each on 16 vCPUs (AMD EPYC, Intel Xeon).", "r²SCAN single point, 6 runs (80 to 82 atoms): 6 to 14 s each on 16 vCPUs (AMD EPYC, Intel Xeon).", "HSE06 single point, 6 runs (80 to 82 atoms): 23 to 38 s each on 16 vCPUs (Intel Xeon)."]}